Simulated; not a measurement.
{"formula": "La2Si3", "space_group": "P-1", "property": "Bader charges", "method": {"name": "r²SCAN, with Bader's analysis of the density", "program": "our DFT code", "known_error": "In our tests on over 100 crystals, our DFT code's and VASP's mean charges of an element differed by 0.01 e in the median, and by about 0.3 e at most, in perchlorates, where our DFT code's match a calculation with all the electrons."}, "notes": ["Sites are numbered by element in the order of the structure's list, and are given only where an element's atoms differ by 0.05 e or more.", "A Bader charge is not an oxidation state: in a salt it's usually smaller, and in an alloy it also counts how the atoms share the space.", "Our own script averages the atoms' charges, and gives any maximum of the density on a bond between two like atoms of a non-metal or metalloid to those atoms.", "Electrons between the atoms, as in an electride, count as an atom's unless the density has a maximum there."], "caution": "The crystal's structure or ground state is in some doubt; see the notes after the results.", "structure": {"cell": {"a": 6.011, "b": 8.421, "c": 10.418, "alpha": 109.15, "beta": 96.92, "gamma": 99.17}, "sites": [["La", "2i", 0.0441, 0.2467, 0.4547], ["La", "2i", 0.1423, 0.2433, 0.8698], ["La", "2i", 0.3136, 0.5467, 0.2431], ["La", "2i", 0.4236, 0.0725, 0.1673], ["Si", "2i", 0.0727, 0.8196, 0.8701], ["Si", "2i", 0.1996, 0.5623, 0.7281], ["Si", "2i", 0.2471, 0.9171, 0.3773], ["Si", "2i", 0.3232, 0.6709, 0.9771], ["Si", "2i", 0.3564, 0.085, 0.6216], ["Si", "2i", 0.4279, 0.6211, 0.5628]], "relaxed_in": "r²SCAN", "starting_structure": "a guess, made by putting other elements into another crystal's structure, and relaxing or resizing it with learned potentials"}, "values": {"mean_charges_e": {"La": 1.4, "Si": -0.93}, "charges_of_unlike_sites_e": {"La1": 1.46, "La2": 1.39, "La3": 1.4, "La4": 1.36, "Si1": -1.09, "Si2": -0.82, "Si3": -0.95, "Si4": -1.08, "Si5": -0.85, "Si6": -0.83}, "mean_basin_volumes_Å3": {"La": 23.2, "Si": 24.8}}, "ground_state": {"method": "r²SCAN", "program": "our DFT code", "energy_above_hull_meV_per_atom": 58, "magnetic_order": "none"}, "notes_on_the_results": {"notes": ["The remaining notes are on the crystal's structure and ground state.", "Another structure of this formula, one built by analogy with a form of Tb₂Si₃, in space group Cmcm, lies 38 meV per atom below the crystal."]}, "run_times": {"this_property": ["Our DFT code, r²SCAN single point with Bader charges (20 atoms, 216 k-points): 51 s on 16 vCPUs (Intel Xeon)."]}}